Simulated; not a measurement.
{"formula": "CsMgAsS3", "space_group": "P2_1/m", "property": "band gap", "method": {"name": "HSE06, without phonons or spin–orbit coupling, but for the values that name the coupling", "program": "dft", "known_error": "In our tests on 150 semiconductors to which it gave 1 to 4 eV, HSE06 missed the measured gap by 0.3 eV on average, and was up to about 1 eV too narrow in ionic ones."}, "notes": ["HSE06's band edges were sought on its k-mesh, at points where the ground state's bands lie at or near their edges, and where its own levels pointed to a narrower gap. So a place that symmetry doesn't fix is usually taken from those bands, and is only rough.", "Coordinates of k are in the reciprocal axes of the conventional cell."], "values": {"band_gap_eV": 1.99, "gap_type": "indirect", "valence_top_at": "near k = (0, 0.22, 0.09)", "conduction_bottom_at": "zone-boundary point k = (0.5, 0, −0.5)", "least_direct_gap_eV": 2.46, "least_direct_gap_at": "zone-boundary point k = (0.5, 0, 0)", "band_gap_with_spin_orbit_eV": 1.98}, "structure": {"cell": {"a": 8.985, "b": 3.944, "c": 10.088, "beta": 112.29}, "sites": [["Cs", "2e", 0.2234, 0.25, 0.2507], ["As", "2e", 0.6643, 0.25, 0.1085], ["Mg", "2e", 0.1025, 0.25, 0.6174], ["S", "2e", 0.1442, 0.25, 0.8747], ["S", "2e", 0.5369, 0.25, 0.8703], ["S", "2e", 0.8079, 0.25, 0.4692]], "relaxed_in": "r²SCAN+rVV10", "starting_structure": "a guess, made by putting other elements into a known structure and scaling its cell"}, "ground_state": {"method": "r²SCAN+rVV10", "program": "dft", "energy_above_hull_meV_per_atom": 124, "band_gap_eV": 1.53, "magnetic_order": "none"}, "notes_on_the_results": {"notes": ["The gap with spin–orbit coupling is HSE06's, less the 0.01 eV that the coupling takes from the gap in r²SCAN on this structure."]}, "run_times": {"this_property": ["HSE06 single point with band energies (12 atoms, 36 k-points, bands at 4 k-points): 11 s on 16 vCPUs (AMD EPYC).", "r²SCAN single point, 2 runs (12 atoms): 7 s (32 k-points) and 12 s (120 k-points) on 4 vCPUs (Intel Xeon).", "r²SCAN single point with band energies (12 atoms, 32 k-points, bands at 86 k-points): 9 s on 16 vCPUs (Intel Xeon).", "r²SCAN single point with band energies, 2 runs (12 atoms, 32 k-points): 14 s (bands at 15 k-points) and 21 s (bands at 36 k-points) on 4 vCPUs (Intel Xeon).", "r²SCAN+SOC single point with band energies (12 atoms, 32 k-points, with a search for the band edges over many further k-points): 14 s on 16 vCPUs (Intel Xeon).", "Together these used 13 vCPU-minutes.", "Of these, the runs added for a study of the band edges with spin–orbit coupling (methods run: r²SCAN, r²SCAN+SOC) used 9.7 vCPU-minutes.", "A calculation may also rest on runs that weren't added for it."]}}